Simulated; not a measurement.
{"series": "Ordered monolayers: R = undecyl; bare rutile SnO₂(110); 4.66 molecules per nm²", "what_changes": "the head", "about": "These values are gathered from the members' own records, and the series may have further members that aren't given here. A pair of members is compared in the methods that have both. The methods disagree on it if two put it in opposite orders, each by more than any stated margin, and it's otherwise too close to tell if one is within that margin. Signs are counted likewise. A percentage is null where the mean size is within the margin. Agreement between methods doesn't show that they're right.", "quantities": [{"quantity": "the energy of the equation, per molecule, in eV", "methods_and_checks": ["Plane-wave PAW DFT in VASP 6.6.1, at 0 K with no vibrations. rev-vdW-DF2 relaxed the structures, and r²SCAN+rVV10, optB88-vdW and BEEF-vdW are single points on those. These calculations missed our marks against measured monolayers, as their changes of work function are off by 69 to 87%, mostly too negative, and their energies are unchecked. A second, harder search of 55 random layers found a packing over 0.1 eV lower for 3 of them, by up to 0.3 eV (16%). It moved their changes of work function, which depend strongly on the packing, by about 0.14 eV (12%) on average, and by up to 1.6 eV."], "members": [{"member": "R–COOH → RCOO* + H*", "note": "Not every molecule has a bond to the face, going by distances. Protons moved as it relaxed. In each cell the molecules have given 1 to the face, where by the equation they give 2. The values are of the relaxed structure.", "rev-vdW-DF2": -2.66, "r²SCAN+rVV10": -2.87, "optB88-vdW": -3.12, "BEEF-vdW": -2.29}, {"member": "R–PO(OH)₂ → RPO₃H* + H*", "note": "Not every molecule has a bond to the face, going by distances. A proton has passed between the cell's heads, which hold 0 and 2 acidic H, so the equation gives only their average form.", "rev-vdW-DF2": -3.38, "r²SCAN+rVV10": -3.71, "optB88-vdW": -3.89, "BEEF-vdW": -2.7}, {"member": "R–SH → RS* + H*", "note": "The layer closes the slab's gap, so electrons pass between the molecules and the slab. These functionals' gaps are too small, so the change of work function may be far off: for a thiol on SnO₂ that transfer made about 1 eV (40%) of it.", "rev-vdW-DF2": -2.06, "r²SCAN+rVV10": -2.23, "optB88-vdW": -2.47, "BEEF-vdW": -1.43}], "agreement": {"margin": 0.1, "all methods": {"on_each_member's_sign": {"agree": 3, "disagree": 0}, "on_each_pair's_order": {"agree": 3, "disagree": 0}}, "r²SCAN+rVV10 against rev-vdW-DF2": {"on_each_member's_sign": {"agree": 3, "disagree": 0}, "on_each_pair's_order": {"agree": 3, "disagree": 0}, "mean_difference": -0.237, "mean_absolute_difference_as_percent_of_the_mean_size": 8.8, "mean_absolute_difference_in_changes_between_members_as_percent_of_their_mean_size": 12.1}, "optB88-vdW against rev-vdW-DF2": {"on_each_member's_sign": {"agree": 3, "disagree": 0}, "on_each_pair's_order": {"agree": 3, "disagree": 0}, "mean_difference": -0.46, "mean_absolute_difference_as_percent_of_the_mean_size": 17.0, "mean_absolute_difference_in_changes_between_members_as_percent_of_their_mean_size": 7.6}, "BEEF-vdW against rev-vdW-DF2": {"on_each_member's_sign": {"agree": 3, "disagree": 0}, "on_each_pair's_order": {"agree": 3, "disagree": 0}, "mean_difference": 0.56, "mean_absolute_difference_as_percent_of_the_mean_size": 20.7, "mean_absolute_difference_in_changes_between_members_as_percent_of_their_mean_size": 23.5}}}, {"quantity": "the change of work function, in eV", "methods_and_checks": ["Plane-wave PAW DFT in VASP 6.6.1, at 0 K with no vibrations. rev-vdW-DF2 relaxed the structures, and r²SCAN+rVV10, optB88-vdW and BEEF-vdW are single points on those. These calculations missed our marks against measured monolayers, as their changes of work function are off by 69 to 87%, mostly too negative, and their energies are unchecked. A second, harder search of 55 random layers found a packing over 0.1 eV lower for 3 of them, by up to 0.3 eV (16%). It moved their changes of work function, which depend strongly on the packing, by about 0.14 eV (12%) on average, and by up to 1.6 eV."], "members": [{"member": "R–COOH → RCOO* + H*", "note": "Not every molecule has a bond to the face, going by distances. Protons moved as it relaxed. In each cell the molecules have given 1 to the face, where by the equation they give 2. The values are of the relaxed structure.", "rev-vdW-DF2": -2.08, "r²SCAN+rVV10": -2.14, "optB88-vdW": -2.08, "BEEF-vdW": -2.0}, {"member": "R–PO(OH)₂ → RPO₃H* + H*", "note": "Not every molecule has a bond to the face, going by distances. A proton has passed between the cell's heads, which hold 0 and 2 acidic H, so the equation gives only their average form.", "rev-vdW-DF2": -1.46, "r²SCAN+rVV10": -1.49, "optB88-vdW": -1.46, "BEEF-vdW": -1.38}, {"member": "R–SH → RS* + H*", "note": "The layer closes the slab's gap, so electrons pass between the molecules and the slab. These functionals' gaps are too small, so the change of work function may be far off: for a thiol on SnO₂ that transfer made about 1 eV (40%) of it.", "rev-vdW-DF2": -2.57, "r²SCAN+rVV10": -2.35, "optB88-vdW": -2.57, "BEEF-vdW": -2.41}], "agreement": {"margin": 0.3, "all methods": {"on_each_member's_sign": {"agree": 3, "disagree": 0}, "on_each_pair's_order": {"agree": 2, "disagree": 0, "too_close_to_tell": 1}}, "r²SCAN+rVV10 against rev-vdW-DF2": {"on_each_member's_sign": {"agree": 3, "disagree": 0}, "on_each_pair's_order": {"agree": 2, "disagree": 0, "too_close_to_tell": 1}, "mean_difference": 0.0433, "mean_absolute_difference_as_percent_of_the_mean_size": 5.1, "mean_absolute_difference_in_changes_between_members_as_percent_of_their_mean_size": 25.2}, "optB88-vdW against rev-vdW-DF2": {"on_each_member's_sign": {"agree": 3, "disagree": 0}, "on_each_pair's_order": {"agree": 3, "disagree": 0}, "mean_difference": 0.0, "mean_absolute_difference_as_percent_of_the_mean_size": 0.0, "mean_absolute_difference_in_changes_between_members_as_percent_of_their_mean_size": 0.0}, "BEEF-vdW against rev-vdW-DF2": {"on_each_member's_sign": {"agree": 3, "disagree": 0}, "on_each_pair's_order": {"agree": 3, "disagree": 0}, "mean_difference": 0.107, "mean_absolute_difference_as_percent_of_the_mean_size": 5.2, "mean_absolute_difference_in_changes_between_members_as_percent_of_their_mean_size": 7.2}}}]}